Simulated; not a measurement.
{"material": "I4₁/amd Sn(110) on C2/m Zn₂V₂O₇(111)", "family": "metals on semiconductors and insulators", "design": {"substrate": "Zn2V2O7", "film": "Sn", "fit": 1}, "method": "One abrupt interface between two stoichiometric slabs in vacuum, at 0 K, with the film strained to the substrate. Indices are on the axes of each space group's standard setting. Each crystal was relaxed beforehand in r²SCAN+rVV10 in VASP. The learned potential PET-MAD ranked its faces and endings, and with D3 chose the arrangement, and but for magnetic metals and some other magnets set the film's thinning and inner displacements and each slab's far face, which DFT holds as they are. r²SCAN+rVV10 in our DFT code (PAW, 480 eV, dipole correction) relaxed up to 6 Å on each side of the interface, and the same atoms of each slab alone, for up to three pairs of endings. The values are those of the pair with the highest work of separation less the cost of its two cuts, which is the potential's less what the bare slabs gain in DFT. Band edges are those of the unstrained bulk crystals in HSE06, plus any spin–orbit shift from r²SCAN in VASP, lined up by the atoms' potentials in each slab's middle, and followed to the interface along any field there.", "check_against_measurements": {"summary": "The barriers were compared with published measurements on 249 pairs, whatever face was measured and with a pair's two barriers related by its measured gap, and were 0.45 eV off for electrons and 0.53 for holes (root mean square), with the largest misses on wide gaps. Their differences between two substrates under one metal beat predicting none, though for electrons only narrowly without the gaps of over 5 eV, but those between two metals on one substrate didn't: they were 0.44 eV off against 0.38, though 70% of those measured at 0.2 eV or more had the right sign. The works were compared with those of 62 pairs, mostly from liquid drops on ceramics or glass and then raised by 28% (the median by which the solid metals' calculated surface energies exceed their liquids' measured surface tensions), and were 0.76 J/m² too high on average, most of all on nitrides, SiC and diamond, and their differences were worse than predicting none (1.04 against 0.54 J/m²). The dipole is unchecked. Where two metals' barriers were calculated to differ by 0.65 eV or more, the measured difference was typically a third of that, so a ranking of metals is the calculation's, and may not hold in real contacts. The 25 electron barriers that were calculated at 0.6 eV or less, with 1.5 eV or more for holes, were 0.5 eV too low on average. About a fifth of the library was added after this comparison: most of its magnets, ordered alloys and semimetals, every crystal of over 24 atoms, and those with Pr, Nd or a noble gas. Eleven electron barriers with those metals, seven of them Cr's, were then 0.77 eV off, or 0.43 without Cr on BN, which was 2.2 eV too low. Three more were stopped unfinished.", "properties": {"electron barrier": {"bar": "missed, with an error in a change of substrate of 0.63 eV, against a bar of 0.40 and 1.31 for predicting no change", "least_change_taken_as_resolved": "0.65 eV"}, "hole barrier": {"bar": "missed, with an error in a change of substrate of 0.80 eV, against a bar of 0.40 and 1.71 for predicting no change", "least_change_taken_as_resolved": "0.8 eV"}}, "failed": {"a barrier's change between two metals on one substrate": "an error of 0.44 eV, against a bar of 0.40 and 0.38 for predicting no change", "work of separation": "an error in a change of 1.04 J/m², against a bar of 0.45 and 0.54 for predicting no change"}}, "known_limit": "Against measurements of liquid metals on crystals with a gap, this method's works of separation did worse than predicting no change. They are those of ideal, clean faces, and can be many times the measured ones, above all on diamond, SiC and nitrides.", "warnings": ["Nothing tests how far the two crystals would react in time, or whether this interface could be grown. Other faces, endings or oxygen contents can give very different values."], "caution": "Some of these results are doubtful; see the notes after them.", "substrate": {"formula": "Zn2V2O7", "space_group": "C2/m", "lattice_lengths_A": [6.448, 8.465, 4.968], "face": "(111)", "cells_in_the_ending": 1, "outer_planes_before_relaxing": "O, ZnVO at 1.5 Å, O at 1.7 Å, O at 2.1 Å", "on_the_relaxed_bare_face": "each element's outermost atom lies at a depth of 0.0 Å for O, 1.4 Å for V and 1.7 Å for Zn", "hse06_gap_eV": 3.45, "r2scan_rvv10_gap_without_spin_orbit_coupling_eV": 2.27, "spin_orbit_coupling_included": true, "bare_ionisation_energy_eV": 8.86, "bare_electron_affinity_eV": 5.41}, "film": {"formula": "Sn", "space_group": "I4_1/amd", "lattice_lengths_A": [5.836, 5.836, 3.185], "face": "(110)", "cells_in_the_ending": 1, "outer_planes_before_relaxing": "Sn, Sn at 2.1 Å", "note": "The lattice lengths are the unstrained crystal's, and the bare levels the strained film's.", "bare_work_function_eV": 4.48}, "fit": "6 cells of Sn(110) on 2 of Zn₂V₂O₇(111), with [1-11] along [10-1], in 82.6 Å² and 168 atoms; the film is strained by +2.8% and +1.9% in the plane and −1.4% along its normal", "values": {"electron_barrier_eV": 0.37, "hole_barrier_eV": 3.08, "work_of_separation_J_per_m2": 0.71, "shortest_distance_across_A": 2.09, "interface_dipole_eV": -1.29}, "standard_errors": {"electron_barrier_eV": 0.2, "hole_barrier_eV": 0.2, "interface_dipole_eV": 0.2}, "definitions": {"electron_barrier_eV": "The substrate's conduction edge less the Fermi level.", "hole_barrier_eV": "The Fermi level less the substrate's valence edge.", "work_of_separation_J_per_m2": "The energy to part the interface into two relaxed slabs, with the film still strained.", "shortest_distance_across_A": "The shortest distance between an atom of the substrate and one of the film.", "interface_dipole_eV": "How far joining raises the film's levels against the substrate's, from where a common vacuum level puts them.", "standard_errors": "Rough allowances for tied endings, a field in a slab, charge in r²SCAN's bands or a semimetal's gap on the k-mesh. They aren't statistical, and leave out the method's own error."}, "search": ["the learned potential PET-MAD, with D3's dispersion, relaxed 32 placings of 2 pairs of endings, and has a work of separation of 0.62 J/m² for this one", "Zn₂V₂O₇ ends, before relaxing and in one cell of its face, in O, ZnVO at 1.5 Å, O at 1.7 Å, O at 2.1 Å", "Sn ends, before relaxing and in one cell of its face, in Sn, Sn at 2.1 Å"], "other_endings": ["in the same DFT with Zn₂V₂O₇ ending in O, ZnVO at 0.5 Å, O at 0.8 Å, O at 1.1 Å, which ranks 0.11 J/m² behind: electron barrier 0.34 eV, hole barrier 3.11 eV, dipole −0.92 eV and work of separation 0.61 J/m², with a bare ionisation energy of 8.51 eV for Zn₂V₂O₇ and Sn–O nearest across (its joined cell's furthest atom, of O, moved 1.69 Å; less sure, for charge in r²SCAN's own bands, a rearranged joined cell, a rearranged bare slab, the start of a reaction or of mixing and a slab that may have changed form)"], "bonding": "shortest distance across 2.09 Å (Sn–O, the film's atom first); contacts within 1.17 times their covalent radii and 0.7 Å of both atoms' shortest: Sn–O 6.1 per nm² at 2.09–2.28 Å, Sn–Zn 3.6 per nm² at 2.64–2.99 Å", "structure": {"cell_A": [[4.636, 7.763, 0.0], [-6.005, 7.763, 0.0], [0.0, 0.0, 44.8]], "symbols": "O O Zn V O O O V Zn O O O O Zn V O O O V Zn O O O O Zn V O O O V Zn O O O O Zn V O O O V Zn O O O O Zn V O O O V Zn O O O O Zn V O O O V Zn O O O O Zn V O O O V Zn O O O O Zn V O O O V Zn O O O O Zn V O O O V Zn O O O O Zn V O O O V Zn O O O O Zn V O O O V Zn O O O O Zn V O O O V Zn O O Sn Sn Sn Sn Sn Sn Sn Sn Sn Sn Sn Sn Sn Sn Sn Sn Sn Sn Sn Sn Sn Sn Sn Sn Sn Sn Sn Sn Sn Sn Sn Sn Sn Sn Sn Sn", "substrate_atoms": 132, "positions_from_the_learned_potential_A": [[0.76, 4.56, 6.89], [-4.27, 9.28, 8.2], [0.01, 7.73, 8.65], [0.07, 4.43, 8.31], [-1.51, 13.7, 8.6], [-1.93, 10.99, 8.36], [-1.79, 8.34, 8.79], [-2.82, 9.61, 9.0], [2.77, 5.77, 9.45], [1.37, 4.32, 9.5], [1.43, 7.13, 9.94], [-3.09, 9.8, 10.72], [-2.81, 12.87, 11.27], [1.69, 3.47, 11.31], [-4.36, 7.49, 11.57], [0.4, 0.82, 11.56], [0.29, 5.97, 12.11], [-0.02, 3.43, 12.28], [-1.68, 12.62, 12.49], [-1.86, 9.44, 12.44], [-3.1, 7.77, 12.7], [-3.11, 11.06, 13.07], [-2.19, 13.34, 14.02], [-1.51, 8.88, 14.39], [2.46, 7.06, 14.54], [-3.59, 11.54, 14.69], [1.36, 5.1, 14.81], [1.4, 2.43, 15.14], [0.76, 7.52, 15.47], [0.38, 1.08, 15.58], [-0.34, 5.56, 15.73], [-2.38, 11.51, 15.88], [3.63, 7.04, 16.26], [-0.1, 1.56, 17.2], [-0.1, 4.85, 17.58], [-2.13, 10.8, 17.73], [3.15, 7.52, 17.87], [-3.23, 8.84, 17.99], [2.13, 6.17, 18.32], [-3.83, 11.26, 18.65], [1.11, 4.82, 18.77], [-4.93, 9.3, 18.92], [4.36, 7.49, 19.07], [-0.96, 10.79, 19.44], [0.63, 5.3, 20.39], [-4.68, 8.53, 20.88], [-1.35, 14.57, 20.89], [-1.42, 11.33, 21.01], [-2.49, 12.64, 21.22], [-2.44, 9.97, 21.49], [3.03, 7.41, 21.83], [-3.4, 8.63, 21.99], [1.77, 5.07, 22.1], [0.43, 3.44, 22.21], [0.6, 6.6, 22.75], [-3.82, 9.07, 23.67], [2.1, 4.27, 23.96], [0.68, 2.6, 23.95], [0.17, 7.17, 24.3], [-0.92, 8.47, 24.24], [-1.79, 13.63, 25.14], [-1.53, 10.88, 24.9], [-2.69, 12.1, 25.14], [-2.6, 8.74, 25.2], [1.36, 7.28, 25.6], [-3.45, 11.73, 26.61], [0.07, 12.32, 6.89], [1.05, 9.28, 8.2], [-5.31, 7.73, 8.65], [-0.61, 12.19, 8.31], [-0.83, 5.93, 8.6], [-1.24, 3.23, 8.36], [3.53, 8.34, 8.79], [2.5, 9.61, 9.0], [-2.55, 5.77, 9.45], [0.69, 12.08, 9.5], [-3.89, 7.13, 9.94], [2.23, 9.8, 10.72], [-2.12, 5.11, 11.27], [1.01, 11.23, 11.31], [0.96, 7.49, 11.57], [-0.28, 8.58, 11.56], [-0.39, 13.74, 12.11], [-0.7, 11.2, 12.28], [-1.0, 4.86, 12.49], [-1.18, 1.68, 12.44], [2.22, 7.77, 12.7], [-2.42, 3.3, 13.07], [-1.51, 5.58, 14.02], [-0.83, 1.11, 14.39], [-2.86, 7.06, 14.54], [-2.9, 3.78, 14.69], [0.67, 12.86, 14.81], [0.72, 10.19, 15.14], [-4.56, 7.52, 15.47], [-0.3, 8.84, 15.58], [-1.03, 13.32, 15.73], [-1.69, 3.75, 15.88], [-1.69, 7.04, 16.26], [-0.78, 9.32, 17.2], [-0.78, 12.62, 17.58], [-1.45, 3.04, 17.73], [-2.17, 7.52, 17.87], [2.09, 8.84, 17.99], [-3.19, 6.17, 18.32], [1.49, 11.26, 18.65], [0.43, 12.59, 18.77], [0.39, 9.3, 18.92], [-0.96, 7.49, 19.07], [-0.28, 3.02, 19.44], [-0.05, 13.06, 20.39], [0.63, 8.51, 20.84], [-0.69, 6.8, 20.9], [-0.78, 3.56, 21.0], [-1.8, 4.93, 21.15], [2.75, 10.06, 21.47], [-2.41, 7.27, 21.92], [1.91, 8.62, 21.95], [-3.51, 5.24, 22.09], [-0.16, 11.23, 22.16], [-4.96, 6.53, 22.82], [1.5, 9.05, 23.66], [-3.16, 4.36, 23.91], [0.05, 10.39, 23.87], [-5.32, 7.02, 24.41], [-0.23, 0.72, 24.48], [-0.91, 5.92, 24.92], [-0.92, 3.15, 25.0], [-1.94, 4.51, 25.07], [2.69, 8.92, 25.29], [-3.9, 7.0, 25.43], [-2.72, 4.52, 26.64], [0.36, 10.48, 37.91], [-2.11, 3.35, 35.97], [1.36, 9.18, 33.89], [-3.06, 4.3, 31.88], [-0.05, 10.41, 29.73], [2.04, 10.16, 27.67], [-1.96, 6.6, 37.91], [0.21, 7.23, 35.97], [-0.96, 5.29, 33.89], [-0.71, 8.34, 31.88], [-1.84, 6.38, 29.95], [0.51, 7.11, 27.67], [-1.64, 13.07, 37.91], [-4.11, 5.94, 35.97], [-0.64, 11.76, 33.89], [-4.97, 6.92, 31.85], [-1.42, 13.11, 29.54], [-3.76, 6.26, 27.52], [-3.96, 9.18, 37.91], [-1.79, 9.82, 35.97], [-2.96, 7.88, 33.89], [-2.77, 10.95, 31.83], [-4.05, 9.09, 29.89], [-1.91, 8.88, 27.8], [2.36, 7.89, 37.91], [-0.11, 0.76, 35.97], [3.36, 6.59, 33.89], [-1.0, 1.78, 31.95], [2.29, 7.8, 29.98], [-0.16, 0.49, 28.01], [0.04, 4.01, 37.91], [2.21, 4.64, 35.97], [1.04, 2.71, 33.89], [1.31, 5.64, 31.84], [-0.57, 3.54, 29.57], [1.93, 4.64, 28.51]], "relaxed_positions_A": [[0.76, 4.56, 6.89], [-4.27, 9.28, 8.2], [0.01, 7.73, 8.65], [0.07, 4.43, 8.31], [-1.51, 13.7, 8.6], [-1.93, 10.99, 8.36], [-1.79, 8.34, 8.79], [-2.82, 9.61, 9.0], [2.77, 5.77, 9.45], [1.37, 4.32, 9.5], [1.43, 7.13, 9.94], [-3.09, 9.8, 10.72], [-2.81, 12.87, 11.27], [1.69, 3.47, 11.31], [-4.36, 7.49, 11.57], [0.4, 0.82, 11.56], [0.29, 5.97, 12.11], [-0.02, 3.43, 12.28], [-1.68, 12.62, 12.49], [-1.86, 9.44, 12.44], [-3.1, 7.77, 12.7], [-3.11, 11.06, 13.07], [-2.19, 13.34, 14.02], [-1.51, 8.88, 14.39], [2.46, 7.06, 14.54], [-3.59, 11.54, 14.69], [1.36, 5.1, 14.81], [1.4, 2.43, 15.14], [0.76, 7.52, 15.47], [0.38, 1.08, 15.58], [-0.34, 5.56, 15.73], [-2.38, 11.51, 15.88], [3.63, 7.04, 16.26], [-0.1, 1.56, 17.2], [-0.1, 4.85, 17.58], [-2.13, 10.8, 17.73], [3.15, 7.52, 17.87], [-3.23, 8.84, 17.99], [2.13, 6.17, 18.32], [-3.83, 11.26, 18.65], [1.11, 4.82, 18.77], [-4.93, 9.3, 18.92], [4.36, 7.49, 19.07], [-0.96, 10.79, 19.44], [0.63, 5.3, 20.39], [-4.68, 8.54, 20.82], [-1.37, 14.55, 20.91], [-1.43, 11.32, 21.03], [-2.5, 12.64, 21.14], [-2.46, 9.98, 21.53], [2.95, 7.31, 21.84], [-3.42, 8.62, 21.96], [1.81, 5.16, 22.12], [0.47, 3.49, 22.2], [0.45, 6.58, 22.74], [-3.94, 8.93, 23.64], [2.37, 4.16, 23.81], [0.77, 2.76, 23.99], [0.01, 7.46, 24.17], [-1.0, 8.88, 24.12], [-2.16, 14.06, 24.94], [-1.12, 11.5, 25.1], [-2.57, 12.34, 25.1], [-2.66, 8.48, 25.14], [1.04, 7.32, 25.57], [-3.41, 11.97, 26.53], [0.07, 12.32, 6.89], [1.05, 9.28, 8.2], [-5.31, 7.73, 8.65], [-0.61, 12.19, 8.31], [-0.83, 5.93, 8.6], [-1.24, 3.23, 8.36], [3.53, 8.34, 8.79], [2.5, 9.61, 9.0], [-2.55, 5.77, 9.45], [0.69, 12.08, 9.5], [-3.89, 7.13, 9.94], [2.23, 9.8, 10.72], [-2.12, 5.11, 11.27], [1.01, 11.23, 11.31], [0.96, 7.49, 11.57], [-0.28, 8.58, 11.56], [-0.39, 13.74, 12.11], [-0.7, 11.2, 12.28], [-1.0, 4.86, 12.49], [-1.18, 1.68, 12.44], [2.22, 7.77, 12.7], [-2.42, 3.3, 13.07], [-1.51, 5.58, 14.02], [-0.83, 1.11, 14.39], [-2.86, 7.06, 14.54], [-2.9, 3.78, 14.69], [0.67, 12.86, 14.81], [0.72, 10.19, 15.14], [-4.56, 7.52, 15.47], [-0.3, 8.84, 15.58], [-1.03, 13.32, 15.73], [-1.69, 3.75, 15.88], [-1.69, 7.04, 16.26], [-0.78, 9.32, 17.2], [-0.78, 12.62, 17.58], [-1.45, 3.04, 17.73], [-2.17, 7.52, 17.87], [2.09, 8.84, 17.99], [-3.19, 6.17, 18.32], [1.49, 11.26, 18.65], [0.43, 12.59, 18.77], [0.39, 9.3, 18.92], [-0.96, 7.49, 19.07], [-0.28, 3.02, 19.44], [-0.05, 13.06, 20.39], [0.64, 8.53, 20.81], [-0.69, 6.79, 20.92], [-0.76, 3.57, 21.02], [-1.81, 4.9, 21.11], [2.82, 10.01, 21.5], [-2.43, 7.26, 21.87], [1.91, 8.62, 21.94], [-3.51, 5.25, 22.1], [-0.17, 11.27, 22.17], [-5.0, 6.57, 22.78], [1.44, 8.97, 23.63], [-2.96, 4.3, 23.83], [0.15, 10.58, 23.95], [-5.44, 7.29, 24.28], [-0.32, 1.05, 24.39], [-1.41, 6.48, 24.83], [-0.48, 3.84, 25.08], [-1.85, 4.8, 25.04], [2.61, 8.68, 25.36], [-4.21, 7.03, 25.49], [-2.68, 4.7, 26.57], [-0.02, 10.47, 37.77], [-2.49, 3.34, 35.83], [0.98, 9.17, 33.75], [-3.6, 4.62, 31.62], [-0.31, 10.48, 29.55], [1.71, 10.34, 27.36], [-2.34, 6.59, 37.77], [-0.17, 7.23, 35.83], [-1.34, 5.29, 33.75], [-1.19, 8.6, 31.75], [-1.7, 6.19, 30.0], [0.16, 7.33, 27.64], [-2.02, 13.06, 37.77], [-4.49, 5.93, 35.83], [-1.02, 11.76, 33.75], [-5.44, 7.13, 31.69], [-1.88, 13.07, 29.59], [-3.93, 6.3, 27.55], [-4.34, 9.18, 37.77], [-2.17, 9.81, 35.83], [-3.34, 7.88, 33.75], [-3.2, 11.17, 31.66], [-4.38, 9.12, 29.75], [-2.24, 9.07, 27.68], [1.98, 7.89, 37.77], [-0.49, 0.76, 35.83], [2.98, 6.58, 33.75], [-1.54, 2.27, 31.81], [1.92, 8.06, 29.99], [-0.6, 0.31, 27.91], [-0.34, 4.0, 37.77], [1.83, 4.64, 35.83], [0.66, 2.7, 33.75], [0.89, 5.83, 31.66], [-0.71, 3.26, 29.16], [1.57, 4.84, 28.23]], "largest_force_eV_per_A": 0.013}, "notes_on_the_results": {"warnings": ["The Fermi level has reached r²SCAN's own conduction band, whose carriers hold it back, so the barriers are less sure. The edges are read just behind the relaxed atoms.", "In the joined cell, through much of the slab of Sn, some distances between neighbours have changed by about 0.4 Å beyond any strain, so it may no longer have the structure that is named."]}, "run_times": ["structure search with the learned potential PET-MAD and D3 (168 atoms): 597 s on 16 vCPUs (AMD EPYC).", "r²SCAN+rVV10 potentials and edges of a bulk crystal in our DFT code (11 atoms): 6 s on 16 vCPUs (AMD EPYC).", "HSE06 band edges of a bulk crystal in our DFT code (11 atoms): 8 s on 16 vCPUs (AMD EPYC).", "r²SCAN+rVV10 relaxation of a slab in our DFT code, 6 runs (36 to 168 atoms): 31 to 1,105 s each on 16 vCPUs (AMD EPYC, Intel Xeon).", "r²SCAN+rVV10 single point of a slab in our DFT code, 2 runs (168 atoms): 188 to 310 s each on 60 vCPUs (AMD EPYC, Intel Xeon).", "r²SCAN+rVV10 single point of a slab in our DFT code, 3 runs (36 to 132 atoms): 33 to 216 s each on 16 vCPUs (AMD EPYC)."]}